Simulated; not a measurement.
{"reaction": "CoCp(CO) + B(OH)(OSiH3)2 → CoH(OB(OSiH3)2)Cp(CO)", "site": "B(OH)(OSiH3)2 stands for boron's hydroxyl. The surface is silica.", "fragment": "CoCp(CO) is a fragment of the precursor CoCp(CO)2, and the cost of making it is left out.", "what": "Oxidative addition. It breaks H–O, and makes Co–H and Co–O.", "abbreviations": {"Cp": "cyclopentadienyl, C5H5"}, "about": "In area-selective deposition, unwanted growth often starts at a few sites or flaws of the surface that should stay bare. This is one first reaction at such a site, of a precursor, a fragment of one, an inhibitor, a co-reactant or a by-product. The second reactant is a small molecule that stands for one site of a surface, and its other groups only cap the bonds that would go on into the solid. It's free in the gas, so it lacks the solid's stiffness, crowding and neighbouring sites, and a cap that bends round and binds can set a value or a trend. Each molecule is taken as a monomer, though some dimerise, as many of Al's do. The entropies and rates are those of two free molecules, so they don't give a chance of sticking to a surface. The reaction was listed by rule, so the same pair may react faster in another way, and its molecules may never have been made. A complex may be held by a cap, and needn't be the lowest. Formulas show which atoms were joined at the start, and no multiple bonds.", "method": {"program": "PySCF 2.15.1, in Gaussian basis sets with density fitting. Elements beyond Kr have scalar-relativistic core potentials, and lighter ones no relativity.", "search": "The learned potential OrbMol-v2 searched each molecule's shapes, conformers and spins. It sought the path from random guesses with the bonds half made, and by drawing the free molecules together, and followed each saddle down on both sides. Isomers of one complex are taken to interconvert freely.", "structures": "The lowest few forms of each molecule and the lowest path's saddles were relaxed in ωB97X-D3(BJ), in def2-TZVP with def2-SVP on C and H. So were that path's intermediates, and the reactants' complex and the deepest one where the potential binds them by over 34 kJ/mol, in one whole spin. That functional also gave the harmonic vibrations (by finite differences), the dipoles, the Mayer bond orders and the Hirshfeld charges, whose free atoms are spherical, spin-restricted Hartree–Fock ones.", "energies": "Single points on those structures in def2-TZVPD, with no counterpoise correction. ωB97M-V is the main method, and each molecule has the spin that is lowest in it. Open shells are unrestricted, and so is a singlet saddle, pair's complex or molecule with a partly filled d shell, where ωB97X-D3(BJ) finds that lower. Those states were tested for stability only in that functional, from which the others start. The d⁰ molecules of Cr, Ru and Os were tested too, unless a doubt says otherwise, but are taken as open shells only where all four functionals prefer that by 8 kJ/mol or more, since exact exchange favours it. Other singlet molecules are restricted and untested. r²SCAN has no exact exchange, and usually puts barriers too low. Spin–orbit coupling is left out, but for the levels of free O, OH and halogen atoms, which are from separate first-order PBE0 runs in our DFT code.", "thermal_terms": "Ideal gases at 1 bar, of rigid rotors with unscaled harmonic vibrations, each in one conformer. The entropy of modes under about 100 cm⁻¹ is damped by Grimme's formula. All the methods share these terms.", "rates": "Transition-state theory from the free reactants over each saddle, with Eckart's tunnelling. That is in series with their meeting, as hard spheres 5 Å across, and with the products' parting, by detailed balance with such a meeting (or for a single product, with its falling apart at kT/h). They're forward rates, in the limit of high pressure, with any complex in a steady state. An error of 10 kJ/mol changes one eightfold at 300 °C. The shared entropies' error can be tenfold too, and isn't in the spread."}, "known_errors": ["Against measurements on small molecules, ωB97M-V missed three of our five marks. Its reaction enthalpies are off by 7 kJ/mol on average (8%) in 27 cases with no transition metal, which passed, and by 20 (24%) in 14 with one, which missed. Its 16 rates of abstraction are off threefold on average, which passed. Its 12 other rates are off twentyfold, and their changes between like cases by 106%, which missed. The worst are its only two of transition metals: Ti(NMe2)4 with NH3 is ten million times too slow, for no known reason, and Fe(CO)4 with H2, which changes spin, 20,000 times too fast. Its 20 activation energies are off by 7 kJ/mol (42%), which missed. In that order CCSD(T), which lacks that Ti case, is off by 6%, 16%, elevenfold, eightfold and 21%. Four more cases have no calculated rate. Nearly all the rates are of silanes and germanes, and none is of Mo, W, Ru, Rh or Ir, nor of an exchange between centres, a silylation, an addition to an oxo or a transfer of O.", "In 47 random cases with a rate, most of them small, a separate search from other random starts gave one over ten times higher in 1 (2%), by 300,000 times, and over ten times lower in 2.", "DFT refines only the potential's lowest saddle for a stage, unless that fails. ", "No site's model was checked against a measurement on a surface. So a small difference between two sites may be chance."], "molecules": {"CoCp(CO)": {"spin": "triplet", "charges_e": ["Co +0.15"], "dipole_D": 1.0, "symmetry_number": 1}, "B(OH)(OSiH3)2": {"spin": "singlet", "reacting_bonds": ["H–O 0.96 Å, order 0.91"], "dipole_D": 0.68, "symmetry_number": 1}, "CoH(OB(OSiH3)2)Cp(CO)": {"spin": "singlet", "reacting_bonds": ["Co–H 1.44 Å, order 0.83", "Co–O 1.87 Å, order 0.68"], "charges_e": ["Co +0.14"], "dipole_D": 5.55, "symmetry_number": 1}}, "the_parted_bond_in_the_product": "H–O 2.36 Å, order 0.00", "reaction_enthalpy_at_298_K_kJ_mol": {"ωB97M-V": 19.6, "PW6B95-D3(BJ)": 31.6, "PBE0-D3(BJ)": 35.2, "r²SCAN-D4": -25.8, "range": "61.0 kJ/mol, 217% of their mean size", "signs": "differ"}, "of_which_zero_point_kJ_mol": 1.1, "reaction_entropy_at_298_K_J_mol_K": -203.4, "ωB97M-V_reaction_free_energy_at_1_bar_kJ_mol": {"100 °C": 96.2, "200 °C": 117.5, "300 °C": 138.8, "400 °C": 160.0}, "paths": [{"whole_spin": "singlet", "tries": 336, "path": "The lowest found. A lower one may exist.", "stages": [{"saddle_between": "the reactants' complex and the product, by descents on the potential, whose saddle is like this one", "imaginary_mode_cm-1": "1195i", "enthalpy_over_the_free_reactants_at_298_K_kJ_mol": {"ωB97M-V": 94.8, "PW6B95-D3(BJ)": 100.9, "PBE0-D3(BJ)": 99.8, "r²SCAN-D4": 41.3, "range": "59.6 kJ/mol, 71% of their mean size", "signs": "agree"}, "of_which_zero_point_kJ_mol": -5.3, "entropy_at_298_K_J_mol_K": -198.9, "parting": ["H–O 1.37 Å, order 0.26"], "forming": ["Co–H 1.48 Å, order 0.62", "Co–O 1.93 Å, order 0.45"], "charge_on_the_first_reactants_atoms_e": 0.17, "structure_Å": "Co 0.00 0.00 0.00; C 1.58 -1.32 -0.27; H 2.18 -1.34 -1.18; C 1.84 -0.52 0.87; H 2.68 0.16 1.01; C 0.75 -0.72 1.77; H 0.62 -0.23 2.74; C -0.12 -1.74 1.22; H -1.03 -2.11 1.69; C 0.39 -2.10 -0.03; H -0.06 -2.80 -0.74; C -1.25 1.05 0.69; O -2.02 1.69 1.23; O -0.10 0.51 -1.86; H 0.47 1.16 -0.80; B -1.04 1.27 -2.47; O -1.32 1.04 -3.81; Si -0.61 -0.16 -4.70; H 0.85 0.06 -4.83; H -1.23 -0.10 -6.05; H -0.87 -1.50 -4.10; O -1.71 2.28 -1.83; Si -2.88 3.27 -2.46; H -3.31 4.17 -1.37; H -4.04 2.47 -2.93; H -2.34 4.07 -3.59"}]}, {"whole_spin": "triplet", "tries": 336, "path": "The lowest found. A lower one may exist.", "stages": [{"saddle_between": "the reactants' complex and the product, by descents on the potential, whose saddle is like this one", "imaginary_mode_cm-1": "817i", "enthalpy_over_the_free_reactants_at_298_K_kJ_mol": {"ωB97M-V": 124.1, "PW6B95-D3(BJ)": 126.2, "PBE0-D3(BJ)": 126.4, "r²SCAN-D4": 93.5, "range": "32.9 kJ/mol, 28% of their mean size", "signs": "agree"}, "of_which_zero_point_kJ_mol": -13.5, "entropy_at_298_K_J_mol_K": -172.1, "parting": ["H–O 1.62 Å, order 0.12"], "forming": ["Co–H 1.46 Å, order 0.69", "Co–O 2.10 Å, order 0.48"], "other_bonds_between_the_two": ["Co–O 2.33 Å, order 0.16"], "charge_on_the_first_reactants_atoms_e": 0.27, "spin_on_them": 1.99, "structure_Å": "Co 0.00 0.00 0.00; C 0.28 -2.10 -0.64; H -0.29 -2.52 -1.47; C -0.09 -2.11 0.73; H -0.98 -2.57 1.15; C 0.94 -1.46 1.48; H 0.95 -1.31 2.56; C 1.91 -0.99 0.56; H 2.82 -0.44 0.81; C 1.50 -1.38 -0.76; H 2.04 -1.17 -1.68; C -0.19 1.42 1.22; O -0.22 2.27 1.96; O -0.48 0.80 -1.89; H 0.60 1.12 -0.72; B -1.79 0.58 -1.76; O -2.27 0.14 -0.51; Si -3.74 -0.54 -0.17; H -4.84 0.43 -0.40; H -3.96 -1.76 -0.99; H -3.70 -0.91 1.27; O -2.72 0.69 -2.78; Si -2.33 1.13 -4.33; H -3.61 1.13 -5.09; H -1.73 2.49 -4.37; H -1.40 0.15 -4.94"}], "lowest_complexes_found": [{"what": "the reactants' complex", "enthalpy_over_the_free_reactants_at_298_K_kJ_mol": {"ωB97M-V": -42.9, "PW6B95-D3(BJ)": -42.8, "PBE0-D3(BJ)": -38.1, "r²SCAN-D4": -41.3, "range": "4.8 kJ/mol, 12% of their mean size", "signs": "agree"}, "entropy_at_298_K_J_mol_K": -186.1, "parting": ["H–O 0.96 Å, order 0.90"], "forming": ["Co–H 4.80 Å, order 0.00", "Co–O 4.18 Å, order 0.00"], "other_bonds_between_the_two": ["Co–Si 2.91 Å, order 0.17", "Co–H 1.90 Å, order 0.17"], "charge_on_the_first_reactants_atoms_e": -0.09, "spin_on_them": 1.91}]}], "rates": {"whole_spin": "singlet", "°C": [100, 200, 300, 400], "log10_rate_constant_cm3_per_molecule_and_s": {"ωB97M-V": [-29.7, -27.0, -25.2, -23.9], "PW6B95-D3(BJ)": [-30.6, -27.7, -25.7, -24.4], "PBE0-D3(BJ)": [-30.4, -27.6, -25.6, -24.3], "r²SCAN-D4": [-22.2, -21.1, -20.3, -19.7], "range": [8.4, 6.6, 5.4, 4.7]}, "ωB97M-V_log10_chance_per_collision": [-20.1, -17.5, -15.7, -14.4], "ωB97M-V_limited_at_300_°C_by": "a saddle", "ωB97M-V_tunnelling_factor_at_the_highest_saddle": [2.8, 1.9, 1.5, 1.3]}, "doubts": ["Some of these results are doubtful; see the notes after them."], "notes_on_the_results": {"doubts": ["The rate is the singlet path's, which the reactants in their lowest spins can reach only by a change of spin. That crossing wasn't calculated, and can make it far slower.", "The triplet path, which the reactants enter with no crossing, gives a log10 rate constant of -26.6 at 300 °C in ωB97M-V, which is what would remain if they never crossed on the way in."]}, "run_times": ["search over shapes, conformers and spins, with the learned potential OrbMol-v2, 2 runs (13 atoms): 47 to 54 s each on 4 vCPUs (AMD EPYC).", "ωB97X-D3(BJ) relaxations and vibrations, and single points in four functionals, in PySCF, 2 runs (13 atoms): 347 to 1,400 s each on 8 vCPUs (AMD EPYC).", "search over shapes, conformers and spins, with the learned potential OrbMol-v2 (26 atoms): 426 s on 16 vCPUs (AMD EPYC).", "ωB97X-D3(BJ) relaxations and vibrations, and single points in four functionals, in PySCF (26 atoms): 12,704 s on 16 vCPUs (AMD EPYC).", "search for a reaction's path, with the learned potential OrbMol-v2, 6 runs (26 atoms): 557 to 1,801 s each on 16 vCPUs (AMD EPYC, Intel Xeon).", "ωB97X-D3(BJ) saddle search and vibrations, and single points in four functionals, in PySCF, 2 runs (26 atoms): 3,965 to 7,081 s each on 16 vCPUs (AMD EPYC).", "ωB97X-D3(BJ) relaxation of a complex, its vibrations, and single points in four functionals, in PySCF (26 atoms): 11,324 s on 16 vCPUs (AMD EPYC)."]}